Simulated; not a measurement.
{"formula": "Fr2NaTbBr6", "space_group": "Fm-3m", "property": "effective masses", "method": {"name": "r²SCAN+rVV10 without spin–orbit coupling or phonons, as the bare bands' conductivity masses, averaged over each edge's carriers at 300 K", "program": "Our DFT code and BoltzTraP2 26.3.1", "known_error": "We have no test with 4f electrons in the core, and in our tests against HSE06 with spin–orbit coupling, r²SCAN's mean masses were 8% off for the electrons of 12 semiconductors and 13% off for the holes of nine, which were mostly too light."}, "notes": ["The distance to the next band is the least at one k-point, among the states within 0.1 eV of the edge.", "Spin–orbit coupling on its heavy atoms can change the masses markedly.", "Real 4f levels, which are left out, can lie within the gap, and then take the place of a band edge.", "Spin–orbit coupling splits a degenerate valence top, and in our tests on nine cubic crystals made the holes' density-of-states mass 1.8 times lighter.", "The remaining notes are on the crystal's structure and ground state.", "Nearly all the compounds of Fr from which the hull is built are copies of like elements' compounds, so a missing competing phase is likelier than usual.", "Tb is calculated as trivalent, with its 4f electrons held in the core, so their moment and levels are left out. Its PAW file is pslibrary's, regenerated with an added f projector that was set by agreement with VASP.", "The gap in r²SCAN+rVV10 is usually too narrow, but the 4f levels that are left out, above all Pr's and Tb's, can really lie inside a wide gap, and make the real one narrower still.", "With spin–orbit coupling a gap in r²SCAN+rVV10 is usually too narrow, so it needn't be nearer the real one than the gap without.", "The ground state's values with spin–orbit coupling are our DFT code's without it, plus the changes that VASP finds in r²SCAN, since our DFT code can't add it with our PAW files that hold 4f electrons in the core."], "caution": "The crystal's structure or ground state is in some doubt; see the notes after the results.", "structure": {"cell": {"a": 11.273}, "sites": [["Fr", "8c", 0.25, 0.25, 0.25], ["Na", "4a", 0, 0, 0], ["Tb", "4b", 0.5, 0.5, 0.5], ["Br", "24e", 0.2534, 0, 0]], "relaxed_in": "r²SCAN+rVV10", "starting_structure": "a guess, made by putting other elements into another crystal's structure, with its cell estimated from like compounds, by learned potentials and a fit to DFT's volumes"}, "values": {"electron_mass_mₑ": 1.6, "electron_density_of_states_mass_mₑ": 4.2, "effective_density_of_conduction_states_at_300_K_per_cm3": 2.1e+20, "conduction_bottom_at": "Γ", "distance_to_the_next_conduction_band_eV": 0.0, "hole_mass_mₑ": 1.9, "hole_density_of_states_mass_mₑ": 7.4, "effective_density_of_valence_states_at_300_K_per_cm3": 5e+20, "valence_top_at": "Γ", "distance_to_the_next_valence_band_eV": 0.0}, "ground_state": {"method": "r²SCAN+rVV10", "program": "our DFT code", "energy_above_hull_meV_per_atom": 0, "magnetic_order_without_4f_moments": "none"}, "notes_on_the_results": {"notes": ["Three bands meet at the conduction bottom, to within 5 meV.", "Three bands meet at the valence top, to within 5 meV.", "The remaining notes are on the crystal's structure and ground state.", "The ground state's band edges weren't searched for again with spin–orbit coupling, so its gap with that may be too wide."]}, "run_times": {"this_property": ["Our DFT code, r²SCAN+rVV10 single point with band energies, 3 runs (10 atoms, 3×3×3 k-mesh): from 18 s (bands at 1 k-point) to 36 s (bands at 16 k-points) on 4 vCPUs (Intel Xeon), summing to 81 s.", "Our DFT code, r²SCAN+rVV10 single point with band energies, 4 runs (10 atoms, 3×3×3 k-mesh): from 18 s (bands at 76 k-points) to 43 s (bands at 320 k-points) on 16 vCPUs (Intel Xeon), summing to 2.0 min.", "BoltzTraP2, band interpolation and Boltzmann transport (10 atoms, 10 bands, 250 irreducible k-points): 9 s on 4 vCPUs (AMD EPYC).", "Together these used 39 vCPU-minutes."]}}